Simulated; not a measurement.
{"formula": "BaCuCm2O5", "space_group": "P4/mbm", "property": "magnetic ground state among collinear orders", "method": {"name": "r²SCAN", "program": "dft", "known_error": "On compounds of Ce, Yb and the actinides in our tests, it told rightly whether a magnet has a net moment or is an antiferromagnet in 29 of 41, and gave moments to 30 of 43 that have no magnetic order."}, "notes": ["The moments are spins alone, and a site's is that within a sphere whose radius is about 0.4 of its atom's shortest bond.", "A label such as O2 counts that element's sites, in the structure's order.", "The values with spin–orbit coupling rest on a further run, with no atom moved and the spins started along c. All the others leave it out.", "Nearly all the compounds of Cm from which the hull is built are copies of like elements' compounds, so a missing competing phase is likelier than usual.", "With spin–orbit coupling a gap in r²SCAN is usually too narrow, so it needn't be nearer the real one than the gap without."], "caution": "Some of these results are doubtful; see the notes after them.", "values": {"magnetic_order": "antiferromagnetic", "kind_of_order_is_decided_in_this_method": true, "net_moment_μB_per_formula_unit": 0.0, "site_moments_μB": {"Cu": [0.6, -0.6], "Cm": [6.31, -6.31], "O2": [0.08, -0.08]}, "with_spin_orbit": {"sizes_of_spin_moments_μB": {"Cu": 0.59, "Cm": 6.13}}, "without_it_on_the_same_k_points": {"sizes_of_spin_moments_μB": {"Cu": 0.6, "Cm": 6.31}}, "list_of_orders": [{"order": "the ground state's order (spins opposed in none of the Cm–Cm pairs at 3.26 Å, none of the Cm–Cu pairs at 3.33 Å, all of the Cm–Cm pairs at 3.49 Å, all of the Cm–Cu pairs at 4.24 Å, all of the Cu–Cu pairs at 4.71 Å and none of the Cm–Cm pairs at 4.93 Å)", "energy_meV_per_magnetic_atom": -12.8}, {"order": "spins opposed in none of the Cm–Cm pairs at 3.26 Å, half of the Cm–Cu pairs at 3.33 Å, half of the Cm–Cm pairs at 3.49 Å, all of the Cm–Cu pairs at 4.24 Å, half of the Cu–Cu pairs at 4.71 Å and all of the Cm–Cm pairs at 4.93 Å", "energy_meV_per_magnetic_atom": -7.4}, {"order": "spins opposed in none of the Cm–Cm pairs at 3.26 Å, half of the Cm–Cu pairs at 3.33 Å, all of the Cm–Cm pairs at 3.49 Å, half of the Cm–Cu pairs at 4.24 Å, all of the Cu–Cu pairs at 4.71 Å and none of the Cm–Cm pairs at 4.93 Å", "energy_meV_per_magnetic_atom": -5.3}, {"order": "Cm opposed to Cu (spins opposed in none of the Cm–Cm pairs at 3.26 Å, all of the Cm–Cu pairs at 3.33 Å, none of the Cm–Cm pairs at 3.49 Å, all of the Cm–Cu pairs at 4.24 Å, none of the Cu–Cu pairs at 4.71 Å and none of the Cm–Cm pairs at 4.93 Å)", "energy_meV_per_magnetic_atom": 0}]}, "structure": {"cell": {"a": 6.664, "c": 5.811}, "sites": [["Ba", "2a", 0, 0, 0], ["Cu", "2d", 0, 0.5, 0], ["Cm", "4h", 0.173, 0.673, 0.5], ["O", "2b", 0, 0, 0.5], ["O", "8k", 0.3597, 0.8597, 0.2429]], "relaxed_in": "r²SCAN", "starting_structure": "a guess, made by putting other elements into another crystal's structure, with its cell estimated from like compounds, by learned potentials and a fit to DFT's volumes"}, "ground_state": {"method": "r²SCAN", "program": "dft", "energy_above_hull_meV_per_atom": 0}, "notes_on_the_results": {"notes": ["By their coarse meshes of k-points, the list's energies can be several meV off.", "Spins are parallel out to 3.33 Å, and opposed in all of the Cm–Cm pairs at 3.49 Å and in all of the Cm–Cu pairs at 4.24 Å. The spins form (100) layers 1.2 Å apart, three up and three down. The pairs that O bridges at over 140° are Cm–O–Cu at 4.24 Å (173°), all opposed; and Cm–O–Cm at 4.93 Å (180°), all parallel.", "This is the lowest state found from 21 collinear starts. The list's distances and energies, per Cu or Cm atom, are from rougher runs with fewer k-points, on the structure relaxed from parallel spins. With the full k-points, and relaxed only where that promised a gain, this state lies 12.7 meV per Cu or Cm atom below the state that parallel spins led to. Relaxing this order promised next to no gain, so its structure is the one to which the parallel start relaxed. Some spins of a parallel start turned over by themselves, so there is no relaxed parallel state to compare with. The list leaves out further states, from −4.8 up.", "Without a U, the gap in r²SCAN of a compound with moments on an open d shell can be several times too narrow."]}}